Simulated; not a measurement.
{"formula": "TlH2AsO4", "space_group": "Fdd2", "property": "Bader charges", "method": {"name": "r²SCAN, with Bader's analysis of the density", "program": "our DFT code", "known_error": "In our tests on over 100 crystals, our DFT code's and VASP's mean charges of an element differed by 0.01 e in the median, and by about 0.3 e at most, in perchlorates, where our DFT code's match a calculation with all the electrons."}, "notes": ["A Bader charge is not an oxidation state: in a salt it's usually smaller, and in an alloy it also counts how the atoms share the space.", "Our own script averages the atoms' charges, and gives any maximum of the density on a bond between two like atoms of a non-metal or metalloid to those atoms.", "The values leave out spin–orbit coupling.", "The remaining notes are on the crystal's structure and ground state.", "The gap in r²SCAN is typically 20 to 30% too narrow, by our tests.", "With spin–orbit coupling a gap in r²SCAN is usually too narrow, so it needn't be nearer the real one than the gap without."], "values": {"mean_charges_e": {"Tl": 0.86, "H": 0.66, "As": 2.8, "O": -1.24}, "mean_basin_volumes_Å3": {"Tl": 31.0, "H": 1.3, "As": 8.2, "O": 17.7}}, "structure": {"cell": {"a": 10.875, "b": 11.177, "c": 7.481}, "sites": [["Tl", "8a", 0, 0, 0], ["H", "16b", 0.0644, 0.2176, 0.6454], ["As", "8a", 0, 0, 0.5325], ["O", "16b", 0.0349, 0.3786, 0.1513], ["O", "16b", 0.1216, 0.0349, 0.3924]], "relaxed_in": "r²SCAN", "starting_structure": "a guess, made by putting other elements into another crystal's structure, and relaxing or resizing it with learned potentials"}, "ground_state": {"method": "r²SCAN", "program": "our DFT code", "energy_above_hull_meV_per_atom": 0, "magnetic_order": "none"}, "run_times": {"this_property": ["Our DFT code, r²SCAN single point with Bader charges (16 atoms, 192 k-points): 37 s on 4 vCPUs (Intel Xeon)."]}}